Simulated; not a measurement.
{"material": "I-42d CuInS₂(110) on Pnnm InS(100)", "family": "junctions of semiconductors and insulators", "design": {"substrate": "InS", "film": "CuInS2", "fit": 1}, "method": "One abrupt interface between two stoichiometric slabs in vacuum, at 0 K, with the film strained to the substrate. Indices are on the axes of each space group's standard setting. Each crystal was relaxed beforehand in r²SCAN+rVV10 in VASP. The learned potential PET-MAD ranked its faces and endings, and with D3 chose the arrangement, and but for magnetic metals and some other magnets set the film's thinning and inner displacements and each slab's far face, which DFT holds as they are. r²SCAN+rVV10 in our DFT code (PAW, 480 eV, dipole correction) relaxed up to 6 Å on each side of the interface, and the same atoms of each slab alone, for up to three pairs of endings. The values are those of the pair with the highest work of separation less the cost of its two cuts, which is the potential's less what the bare slabs gain in DFT. Band edges are those of the unstrained bulk crystals in HSE06, plus any spin–orbit shift from r²SCAN in VASP, lined up by the atoms' potentials in each slab's middle, and followed to the interface along any field there.", "check_against_measurements": {"summary": "The valence offsets were compared with published measurements on 103 pairs, whatever face was measured, and the conduction offsets on 40, many of them derived from measured gaps. They were 0.91 and 0.93 eV off (root mean square). Half of the valence offsets were within 0.38 eV, but 19 missed by over 1 eV, and the worst by 3.9 eV. Sorted afterwards, those with a face that is said to be made neutral by a partly filled plane, or with a warning of a field, did no better than predicting no change, and those with a gap of over 6 eV were about 1.2 eV off. The work and the dipole are unchecked. About a fifth of the library was added after this comparison: most of its magnets, ordered alloys and semimetals, every crystal of over 24 atoms, and those with Pr, Nd or a noble gas.", "properties": {"valence offset": {"bar": "missed, with a mean error in a change of 0.92 eV, against a bar of 0.35 and 1.76 for predicting no change", "least_change_taken_as_resolved": "0.95 eV"}, "conduction offset": {"bar": "missed, with a mean error in a change of 0.70 eV, against a bar of 0.35 and 1.42 for predicting no change", "least_change_taken_as_resolved": "0.95 eV"}}}, "known_limit": "Our DFT code often warns that a k-mesh, which is shifted off Γ, lacks the crystal's symmetry. For 107 bulk crystals with that warning, the HSE06 gaps were within 0.1 eV of VASP's. Its effect on the slabs is untested.", "warnings": ["Nothing tests how far the two crystals would react in time, or whether this interface could be grown. Other faces, endings or oxygen contents can give very different values."], "caution": "Some of these results are doubtful; see the notes after them.", "substrate": {"formula": "InS", "space_group": "Pnnm", "lattice_lengths_A": [4.488, 10.7, 3.954], "face": "(100)", "cells_in_the_ending": 1, "outer_planes_before_relaxing": "S, In at 1.6 Å, S at 2.2 Å, In at 2.7 Å (the cut goes through a plane of S₂, and leaves it partly filled, with S)", "on_the_relaxed_bare_face": "each element's outermost atom lies at a depth of 0.0 Å for S and 1.3 Å for In", "hse06_gap_eV": 1.89, "r2scan_rvv10_gap_without_spin_orbit_coupling_eV": 1.48, "spin_orbit_coupling_included": true, "bare_ionisation_energy_eV": 7.3, "bare_electron_affinity_eV": 5.41}, "film": {"formula": "CuInS2", "space_group": "I-42d", "lattice_lengths_A": [5.497, 5.497, 11.102], "face": "(110)", "cells_in_the_ending": 1, "outer_planes_before_relaxing": "CuInS₂, CuInS₂ at 2.1 Å", "on_the_relaxed_bare_face": "each element's outermost atom lies at a depth of 0.0 Å for S, 0.7 Å for In and 0.8 Å for Cu", "note": "The lattice lengths are the unstrained crystal's, and the bare levels the strained film's.", "hse06_gap_eV": 1.19, "r2scan_rvv10_gap_without_spin_orbit_coupling_eV": 0.36, "spin_orbit_coupling_included": true, "bare_ionisation_energy_eV": 5.8, "bare_electron_affinity_eV": 4.61}, "fit": "2 cells of CuInS₂(110) on 2 of InS(100), with [1-10] along [001], in 84.6 Å² and 176 atoms; the film is strained by +1.7% and −3.6% in the plane and +1.6% along its normal", "values": {"valence_offset_eV": 1.24, "conduction_offset_eV": 0.54, "work_of_separation_J_per_m2": 0.47, "shortest_distance_across_A": 2.27, "interface_dipole_eV": -0.26, "alignment": "staggered (type II), with the lower conduction edge in InS and the higher valence edge in CuInS₂"}, "standard_errors": {"valence_offset_eV": 0.2, "conduction_offset_eV": 0.2, "interface_dipole_eV": 0.2}, "definitions": {"valence_offset_eV": "The film's valence edge less the substrate's.", "conduction_offset_eV": "The film's conduction edge less the substrate's.", "work_of_separation_J_per_m2": "The energy to part the interface into two relaxed slabs, with the film still strained.", "shortest_distance_across_A": "The shortest distance between an atom of the substrate and one of the film.", "interface_dipole_eV": "How far joining raises the film's levels against the substrate's, from where a common vacuum level puts them.", "standard_errors": "Rough allowances for tied endings, a field in a slab, charge in r²SCAN's bands or a semimetal's gap on the k-mesh. They aren't statistical, and leave out the method's own error."}, "search": ["the learned potential PET-MAD, with D3's dispersion, relaxed 32 placings, and has a work of separation of 0.52 J/m² for this one", "InS ends, before relaxing and in one cell of its face, in S, In at 1.6 Å, S at 2.2 Å, In at 2.7 Å (the cut goes through a plane of S₂, and leaves it partly filled, with S)", "CuInS₂ ends, before relaxing and in one cell of its face, in CuInS₂, CuInS₂ at 2.1 Å"], "other_endings": [], "bonding": "shortest distance across 2.27 Å (Cu–S, the film's atom first); contacts within 1.17 times their covalent radii and 0.7 Å of both atoms' shortest: Cu–S 1.2 per nm² at 2.27 Å, In–S 1.2 per nm² at 2.47 Å, S–In 2.4 per nm² at 2.68–2.83 Å", "structure": {"cell_A": [[7.909, 0.0, 0.0], [0.0, 10.7, 0.0], [0.0, 0.0, 61.44]], "symbols": "S In S In In S S In In S S In In S S In In S S In In S S In In S S In In S S In In S S In In S In S S In S In In S S In In S S In In S S In In S S In In S S In In S S In In S S In In S S In In S In S S Cu In S S Cu In S S Cu In S S Cu In S S Cu In S S Cu In S S Cu In S S Cu In S S Cu In S S Cu In S S Cu In S S Cu In S S Cu In S S Cu In S S Cu In S S Cu In S S Cu In S S Cu In S S Cu In S S Cu In S S Cu In S S Cu In S S Cu In S S Cu In S", "substrate_atoms": 80, "positions_from_the_learned_potential_A": [[0.0, 6.6, 6.72], [1.98, 6.92, 8.05], [1.98, 9.19, 9.2], [1.97, 4.71, 9.92], [0.0, 9.35, 10.76], [7.9, 3.4, 10.92], [0.01, 6.92, 11.58], [7.91, 1.15, 12.06], [1.98, 6.64, 13.19], [1.98, 1.64, 13.62], [1.98, 9.06, 13.79], [1.98, 4.07, 14.26], [0.0, 9.42, 15.39], [0.0, 3.71, 15.86], [0.0, 6.99, 16.03], [0.0, 1.28, 16.51], [1.98, 6.62, 17.63], [1.98, 1.64, 18.11], [1.98, 9.06, 18.28], [1.98, 4.07, 18.75], [0.0, 9.42, 19.87], [0.0, 3.71, 20.35], [0.0, 6.99, 20.52], [0.0, 1.28, 20.99], [1.98, 6.62, 22.12], [1.98, 1.64, 22.59], [1.98, 9.06, 22.76], [1.98, 4.07, 23.24], [0.0, 9.42, 24.36], [0.0, 3.73, 24.84], [7.91, 7.24, 25.55], [0.0, 1.27, 25.43], [1.97, 6.5, 26.95], [1.98, 1.4, 27.04], [1.97, 7.67, 29.25], [1.97, 3.85, 27.69], [7.87, 9.14, 29.82], [7.9, 3.66, 29.22], [7.83, 1.22, 29.84], [1.94, 1.6, 31.31], [3.96, 6.6, 6.72], [5.94, 6.92, 8.05], [5.94, 9.19, 9.2], [5.93, 4.71, 9.92], [3.96, 9.35, 10.76], [3.95, 3.4, 10.92], [3.96, 6.92, 11.58], [3.95, 1.15, 12.06], [5.94, 6.64, 13.19], [5.93, 1.64, 13.62], [5.93, 9.06, 13.79], [5.93, 4.07, 14.26], [3.95, 9.42, 15.39], [3.95, 3.71, 15.86], [3.95, 6.99, 16.03], [3.95, 1.28, 16.51], [5.93, 6.62, 17.63], [5.93, 1.64, 18.11], [5.93, 9.06, 18.28], [5.93, 4.07, 18.75], [3.95, 9.42, 19.87], [3.95, 3.71, 20.35], [3.95, 6.99, 20.52], [3.95, 1.28, 20.99], [5.93, 6.62, 22.12], [5.93, 1.64, 22.59], [5.93, 9.06, 22.76], [5.93, 4.07, 23.24], [3.95, 9.42, 24.36], [3.95, 3.74, 24.84], [3.95, 7.25, 25.57], [3.95, 1.27, 25.43], [5.94, 6.49, 26.95], [5.93, 1.4, 27.04], [5.91, 7.62, 29.27], [5.92, 3.85, 27.69], [3.96, 9.17, 29.62], [3.94, 3.67, 29.21], [4.01, 1.26, 29.92], [5.94, 1.55, 31.39], [2.08, 6.5, 54.59], [0.04, 2.15, 53.92], [3.84, 2.08, 54.01], [1.8, 1.1, 54.72], [3.84, 9.3, 52.6], [2.0, 0.08, 52.7], [2.07, 5.16, 52.52], [0.22, 9.25, 52.39], [2.09, 1.21, 50.68], [0.03, 7.87, 50.55], [7.91, 2.55, 50.56], [1.89, 6.53, 50.44], [7.81, 9.23, 48.69], [5.94, 10.56, 48.59], [1.99, 10.56, 48.58], [4.08, 9.22, 48.47], [2.1, 6.55, 46.72], [0.01, 2.54, 46.61], [0.02, 7.89, 46.61], [1.88, 1.2, 46.5], [3.86, 9.23, 44.74], [1.99, 10.56, 44.64], [5.95, 10.56, 44.63], [0.13, 9.22, 44.52], [2.1, 1.2, 42.77], [0.01, 7.89, 42.66], [0.02, 2.54, 42.66], [1.88, 6.55, 42.55], [7.81, 9.23, 40.79], [5.94, 10.56, 40.69], [1.99, 10.56, 40.68], [4.08, 9.22, 40.57], [2.1, 6.55, 38.82], [0.01, 2.54, 38.71], [0.02, 7.89, 38.71], [1.88, 1.2, 38.6], [3.87, 9.21, 36.84], [1.99, 10.51, 36.8], [5.94, 10.57, 36.75], [0.11, 9.23, 36.61], [2.17, 1.11, 34.93], [7.88, 8.03, 34.63], [0.09, 2.43, 34.75], [1.84, 6.71, 34.76], [7.82, 9.04, 32.55], [6.01, 10.44, 32.75], [1.93, 10.41, 32.87], [4.07, 9.14, 32.54], [6.03, 1.15, 54.59], [3.99, 7.5, 53.92], [7.79, 7.43, 54.01], [5.76, 6.45, 54.72], [7.8, 3.95, 52.6], [5.95, 5.43, 52.7], [6.02, 10.51, 52.52], [4.17, 3.9, 52.39], [6.05, 6.56, 50.68], [3.98, 2.52, 50.55], [3.95, 7.9, 50.56], [5.85, 1.18, 50.44], [3.86, 3.88, 48.69], [1.99, 5.21, 48.59], [5.95, 5.21, 48.58], [0.13, 3.87, 48.47], [6.06, 1.2, 46.72], [3.97, 7.89, 46.61], [3.97, 2.54, 46.61], [5.83, 6.55, 46.5], [7.81, 3.88, 44.74], [5.94, 5.21, 44.64], [1.99, 5.21, 44.63], [4.08, 3.87, 44.52], [6.06, 6.55, 42.77], [3.97, 2.54, 42.66], [3.97, 7.89, 42.66], [5.83, 1.2, 42.55], [3.86, 3.88, 40.79], [1.99, 5.21, 40.69], [5.95, 5.21, 40.68], [0.13, 3.87, 40.57], [6.06, 1.2, 38.82], [3.97, 7.89, 38.71], [3.97, 2.54, 38.71], [5.83, 6.55, 38.6], [7.82, 3.84, 36.83], [5.95, 5.19, 36.73], [1.98, 5.2, 36.73], [4.07, 3.86, 36.61], [6.09, 6.64, 34.94], [3.98, 2.6, 34.63], [4.0, 7.91, 34.71], [5.84, 1.15, 34.67], [3.75, 3.86, 32.75], [2.0, 4.93, 33.46], [5.83, 4.8, 33.33], [0.12, 3.94, 32.8]], "relaxed_positions_A": [[0.0, 6.6, 6.72], [1.98, 6.92, 8.05], [1.98, 9.19, 9.2], [1.97, 4.71, 9.92], [0.0, 9.35, 10.76], [7.9, 3.4, 10.92], [0.01, 6.92, 11.58], [7.91, 1.15, 12.06], [1.98, 6.64, 13.19], [1.98, 1.64, 13.62], [1.98, 9.06, 13.79], [1.98, 4.07, 14.26], [0.0, 9.42, 15.39], [0.0, 3.71, 15.86], [0.0, 6.99, 16.03], [0.0, 1.28, 16.51], [1.98, 6.62, 17.63], [1.98, 1.64, 18.11], [1.98, 9.06, 18.28], [1.98, 4.07, 18.75], [0.0, 9.42, 19.87], [0.0, 3.71, 20.35], [0.0, 6.99, 20.52], [0.0, 1.28, 20.99], [1.98, 6.62, 22.12], [1.98, 1.64, 22.59], [1.98, 9.06, 22.76], [1.98, 4.07, 23.24], [0.0, 9.42, 24.36], [-0.0, 3.72, 24.81], [7.91, 7.22, 25.51], [0.0, 1.26, 25.45], [1.97, 6.54, 26.98], [1.98, 1.43, 27.02], [1.98, 7.66, 29.26], [1.97, 3.88, 27.73], [7.87, 9.1, 29.89], [7.9, 3.64, 29.22], [7.81, 1.18, 29.88], [1.93, 1.61, 31.32], [3.96, 6.6, 6.72], [5.94, 6.92, 8.05], [5.94, 9.19, 9.2], [5.93, 4.71, 9.92], [3.96, 9.35, 10.76], [3.95, 3.4, 10.92], [3.96, 6.92, 11.58], [3.95, 1.15, 12.06], [5.94, 6.64, 13.19], [5.93, 1.64, 13.62], [5.93, 9.06, 13.79], [5.93, 4.07, 14.26], [3.95, 9.42, 15.39], [3.95, 3.71, 15.86], [3.95, 6.99, 16.03], [3.95, 1.28, 16.51], [5.93, 6.62, 17.63], [5.93, 1.64, 18.11], [5.93, 9.06, 18.28], [5.93, 4.07, 18.75], [3.95, 9.42, 19.87], [3.95, 3.71, 20.35], [3.95, 6.99, 20.52], [3.95, 1.28, 20.99], [5.93, 6.62, 22.12], [5.93, 1.64, 22.59], [5.93, 9.06, 22.76], [5.93, 4.07, 23.24], [3.95, 9.42, 24.36], [3.95, 3.72, 24.81], [3.95, 7.23, 25.53], [3.95, 1.27, 25.44], [5.93, 6.52, 26.96], [5.93, 1.42, 27.01], [5.91, 7.6, 29.27], [5.92, 3.88, 27.72], [3.97, 9.17, 29.7], [3.95, 3.66, 29.22], [4.01, 1.26, 30.0], [5.95, 1.62, 31.42], [2.09, 6.51, 54.61], [0.05, 2.16, 53.94], [3.85, 2.09, 54.03], [1.82, 1.11, 54.74], [3.86, 9.31, 52.62], [2.01, 0.09, 52.72], [2.08, 5.17, 52.55], [0.23, 9.26, 52.41], [2.11, 1.22, 50.7], [0.04, 7.88, 50.57], [7.92, 2.56, 50.58], [1.9, 6.54, 50.47], [7.83, 9.24, 48.71], [5.96, 10.57, 48.61], [2.01, 10.57, 48.6], [4.09, 9.23, 48.49], [2.12, 6.56, 46.74], [0.02, 2.55, 46.63], [0.03, 7.9, 46.63], [1.89, 1.21, 46.52], [3.87, 9.24, 44.76], [2.0, 10.57, 44.66], [5.96, 10.57, 44.65], [0.14, 9.23, 44.54], [2.12, 1.21, 42.79], [0.02, 7.9, 42.68], [0.03, 2.55, 42.68], [1.89, 6.56, 42.57], [7.83, 9.24, 40.81], [5.96, 10.57, 40.71], [2.01, 10.57, 40.7], [4.09, 9.23, 40.59], [2.12, 6.56, 38.84], [0.02, 2.55, 38.73], [0.03, 7.9, 38.73], [1.89, 1.21, 38.62], [3.87, 9.22, 36.85], [2.0, 10.53, 36.81], [5.95, 10.57, 36.77], [0.12, 9.24, 36.62], [2.18, 1.12, 34.94], [7.88, 8.0, 34.66], [0.09, 2.44, 34.78], [1.85, 6.71, 34.77], [7.8, 9.04, 32.57], [6.0, 10.45, 32.72], [1.92, 10.42, 32.9], [4.06, 9.15, 32.54], [6.05, 1.16, 54.61], [4.01, 7.51, 53.94], [7.81, 7.44, 54.03], [5.77, 6.46, 54.74], [7.81, 3.96, 52.62], [5.97, 5.44, 52.72], [6.03, 10.52, 52.55], [4.18, 3.91, 52.41], [6.06, 6.57, 50.7], [4.0, 2.53, 50.57], [3.97, 7.91, 50.58], [5.86, 1.19, 50.47], [3.87, 3.89, 48.71], [2.0, 5.22, 48.61], [5.96, 5.22, 48.6], [0.14, 3.88, 48.49], [6.07, 1.21, 46.74], [3.98, 7.9, 46.63], [3.98, 2.55, 46.63], [5.85, 6.56, 46.52], [7.83, 3.89, 44.76], [5.96, 5.22, 44.66], [2.01, 5.22, 44.65], [4.09, 3.88, 44.54], [6.07, 6.56, 42.79], [3.98, 2.55, 42.68], [3.98, 7.9, 42.68], [5.85, 1.21, 42.57], [3.87, 3.89, 40.81], [2.0, 5.22, 40.71], [5.96, 5.22, 40.7], [0.14, 3.88, 40.59], [6.07, 1.21, 38.84], [3.98, 7.9, 38.73], [3.98, 2.55, 38.73], [5.85, 6.56, 38.62], [7.82, 3.86, 36.85], [5.96, 5.2, 36.76], [2.0, 5.21, 36.76], [4.08, 3.86, 36.62], [6.09, 6.63, 34.94], [4.0, 2.57, 34.62], [4.01, 7.91, 34.74], [5.86, 1.15, 34.68], [3.73, 3.86, 32.76], [1.99, 4.95, 33.45], [5.82, 4.8, 33.3], [0.13, 3.95, 32.81]], "largest_force_eV_per_A": 0.01}, "notes_on_the_results": {"warnings": ["InS's bare levels, and so the dipole, are those of its partly filled plane, and may be far from a real surface's. So may the line-up, where the crystals hardly bond.", "In r²SCAN's narrower gaps the two crystals' bands overlap, so charge that passes between them may make the offsets too small.", "The joined cell has rearranged, moving an atom of S in InS by 2.5 Å, and another search could end elsewhere."]}, "run_times": ["structure search with the learned potential PET-MAD and D3 (176 atoms): 357 s on 16 vCPUs (AMD EPYC).", "r²SCAN+rVV10 potentials and edges of a bulk crystal in our DFT code, 2 runs (8 atoms): 5 to 10 s each on 16 vCPUs (AMD EPYC, Intel Xeon).", "HSE06 band edges of a bulk crystal in our DFT code, 2 runs (8 atoms): 8 to 9 s each on 16 vCPUs (AMD EPYC).", "r²SCAN+rVV10 relaxation of a slab in our DFT code, 3 runs (80 to 176 atoms): 89 to 448 s each on 16 vCPUs (AMD EPYC, Intel Xeon).", "r²SCAN+rVV10 single point of a slab in our DFT code, 3 runs (80 to 176 atoms): 47 to 310 s each on 16 vCPUs (AMD EPYC, Intel Xeon)."]}